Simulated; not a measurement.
{"reaction": "SiCl(CH3)3 + HOSiH2OSiH2OH → Si(CH3)3(OSiH2OSiH2OH) + HCl", "site": "HOSiH2OSiH2OH stands for a pair of neighbouring silanols. The surface is silica.", "what": "Exchange. It breaks Si–Cl and H–O, and makes Si–O and H–Cl.", "about": "In area-selective deposition, unwanted growth often starts at a few sites or flaws of the surface that should stay bare. This is one first reaction at such a site, of a precursor, a fragment of one, an inhibitor, a co-reactant or a by-product. The second reactant is a small molecule that stands for one site of a surface, and its other groups only cap the bonds that would go on into the solid. It's free in the gas, so it lacks the solid's stiffness, crowding and neighbouring sites, and a cap that bends round and binds can set a value or a trend. Each molecule is taken as a monomer, though some dimerise, as many of Al's do. The entropies and rates are those of two free molecules, so they don't give a chance of sticking to a surface. The reaction was listed by rule, so the same pair may react faster in another way, and its molecules may never have been made. A complex may be held by a cap, and needn't be the lowest. Formulas show which atoms were joined at the start, and no multiple bonds.", "method": {"program": "PySCF 2.15.1, in Gaussian basis sets with density fitting. Elements beyond Kr have scalar-relativistic core potentials, and lighter ones no relativity.", "search": "The learned potential OrbMol-v2 searched each molecule's shapes, conformers and spins. It sought the path from random guesses with the bonds half made, and by drawing the free molecules together, and followed each saddle down on both sides. Isomers of one complex are taken to interconvert freely.", "structures": "The lowest few forms of each molecule and the lowest path's saddles were relaxed in ωB97X-D3(BJ), in def2-TZVP with def2-SVP on C and H. So were that path's intermediates, and the reactants' complex and the deepest one where the potential binds them by over 34 kJ/mol, in one whole spin. That functional also gave the harmonic vibrations (by finite differences), the dipoles, the Mayer bond orders and the Hirshfeld charges, whose free atoms are spherical, spin-restricted Hartree–Fock ones.", "energies": "Single points on those structures in def2-TZVPD, with no counterpoise correction. ωB97M-V is the main method, and each molecule has the spin that is lowest in it. Open shells are unrestricted, and so is a singlet saddle, pair's complex or molecule with a partly filled d shell, where ωB97X-D3(BJ) finds that lower. Those states were tested for stability only in that functional, from which the others start. The d⁰ molecules of Cr, Ru and Os were tested too, unless a doubt says otherwise, but are taken as open shells only where all four functionals prefer that by 8 kJ/mol or more, since exact exchange favours it. Other singlet molecules are restricted and untested. r²SCAN has no exact exchange, and usually puts barriers too low. Spin–orbit coupling is left out, but for the levels of free O, OH and halogen atoms, which are from separate first-order PBE0 runs in our DFT code.", "CCSD(T)": "On restricted Hartree–Fock orbitals with a frozen core, in def2-TZVPP, plus MP2's change on going to def2-QZVPP. It isn't extrapolated to a complete basis. Transition metals' outer s and p shells, and the d shells of Ga to Br and In to I, are correlated in these valence bases with no counterpoise correction, which overbinds their saddles and complexes (by up to 26 kJ/mol, or 39%, in a few tests in MP2).", "thermal_terms": "Ideal gases at 1 bar, of rigid rotors with unscaled harmonic vibrations, each in one conformer. The entropy of modes under about 100 cm⁻¹ is damped by Grimme's formula. All the methods share these terms.", "rates": "Transition-state theory from the free reactants over each saddle, with Eckart's tunnelling. That is in series with their meeting, as hard spheres 5 Å across, and with the products' parting, by detailed balance with such a meeting (or for a single product, with its falling apart at kT/h). They're forward rates, in the limit of high pressure, with any complex in a steady state. An error of 10 kJ/mol changes one eightfold at 300 °C. The shared entropies' error can be tenfold too, and isn't in the spread."}, "known_errors": ["Against measurements on small molecules, ωB97M-V missed three of our five marks. Its reaction enthalpies are off by 7 kJ/mol on average (8%) in 27 cases with no transition metal, which passed, and by 20 (24%) in 14 with one, which missed. Its 16 rates of abstraction are off threefold on average, which passed. Its 12 other rates are off twentyfold, and their changes between like cases by 106%, which missed. The worst are its only two of transition metals: Ti(NMe2)4 with NH3 is ten million times too slow, for no known reason, and Fe(CO)4 with H2, which changes spin, 20,000 times too fast. Its 20 activation energies are off by 7 kJ/mol (42%), which missed. In that order CCSD(T), which lacks that Ti case, is off by 6%, 16%, elevenfold, eightfold and 21%. Four more cases have no calculated rate. Nearly all the rates are of silanes and germanes, and none is of Mo, W, Ru, Rh or Ir, nor of an exchange between centres, a silylation, an addition to an oxo or a transfer of O.", "In 47 random cases with a rate, most of them small, a separate search from other random starts gave one over ten times higher in 1 (2%), by 300,000 times, and over ten times lower in 2.", "DFT refines only the potential's lowest saddle for a stage, unless that fails. ", "No site's model was checked against a measurement on a surface. So a small difference between two sites may be chance."], "molecules": {"SiCl(CH3)3": {"spin": "singlet", "reacting_bonds": ["Si–Cl 2.08 Å, order 1.09"], "charges_e": ["Si +0.39"], "dipole_D": 2.32, "symmetry_number": 3}, "HOSiH2OSiH2OH": {"spin": "singlet", "reacting_bonds": ["H–O 0.97 Å, order 0.93"], "dipole_D": 2.44, "symmetry_number": 1}, "Si(CH3)3(OSiH2OSiH2OH)": {"spin": "singlet", "reacting_bonds": ["Si–O 1.66 Å, order 1.02"], "charges_e": ["Si +0.45"], "dipole_D": 2.82, "symmetry_number": 1}, "HCl": {"spin": "singlet", "reacting_bonds": ["H–Cl 1.28 Å, order 0.99"], "dipole_D": 1.26, "symmetry_number": 1}}, "reaction_enthalpy_at_298_K_kJ_mol": {"ωB97M-V": -16.6, "PW6B95-D3(BJ)": -18.0, "PBE0-D3(BJ)": -12.0, "r²SCAN-D4": -15.1, "CCSD(T)": -18.6, "range": "6.6 kJ/mol, 41% of their mean size", "signs": "agree"}, "of_which_zero_point_kJ_mol": -8.4, "reaction_entropy_at_298_K_J_mol_K": -33.1, "ωB97M-V_reaction_free_energy_at_1_bar_kJ_mol": {"100 °C": -3.5, "200 °C": 0.7, "300 °C": 5.0, "400 °C": 9.4}, "paths": [{"whole_spin": "singlet", "tries": 224, "path": "The lowest found. A lower one may exist.", "stages": [{"saddle_between": "the reactants' complex and the products' complex, by descents on the potential, whose saddle is like this one", "imaginary_mode_cm-1": "182i", "enthalpy_over_the_free_reactants_at_298_K_kJ_mol": {"ωB97M-V": 80.6, "PW6B95-D3(BJ)": 81.1, "PBE0-D3(BJ)": 79.6, "r²SCAN-D4": 80.8, "range": "1.5 kJ/mol, 2% of their mean size", "signs": "agree"}, "of_which_zero_point_kJ_mol": 8.0, "entropy_at_298_K_J_mol_K": -201.9, "parting": ["Si–Cl 2.40 Å, order 0.65", "H–O 0.98 Å, order 0.84"], "forming": ["Si–O 2.10 Å, order 0.46", "H–Cl 2.09 Å, order 0.12"], "charge_on_the_first_reactants_atoms_e": -0.08, "structure_Å": "C 0.00 0.00 0.00; H -0.03 -0.85 -0.70; H 0.80 0.68 -0.34; H 0.24 -0.39 1.00; Si -1.64 0.90 -0.01; C -1.93 2.10 1.39; H -1.66 1.65 2.35; H -1.32 3.00 1.22; H -2.99 2.40 1.43; C -1.47 1.92 -1.59; H -2.29 2.63 -1.75; H -0.53 2.49 -1.50; H -1.36 1.29 -2.49; Cl -2.52 -0.97 1.21; O -3.60 0.61 -0.70; H -3.92 0.00 0.00; Si -4.04 0.15 -2.27; H -5.38 -0.46 -2.13; H -4.04 1.37 -3.09; O -2.95 -0.90 -2.85; Si -2.53 -2.47 -2.51; H -3.02 -3.33 -3.62; H -1.06 -2.49 -2.40; O -3.27 -2.98 -1.15; H -2.98 -2.58 -0.31"}], "lowest_complexes_found": [{"what": "the reactants' complex", "enthalpy_over_the_free_reactants_at_298_K_kJ_mol": {"ωB97M-V": -27.5, "PW6B95-D3(BJ)": -28.0, "PBE0-D3(BJ)": -31.0, "r²SCAN-D4": -28.5, "range": "3.5 kJ/mol, 12% of their mean size", "signs": "agree"}, "entropy_at_298_K_J_mol_K": -161.8, "parting": ["Si–Cl 2.12 Å, order 0.92", "H–O 0.97 Å, order 0.91"], "forming": ["Si–O 3.71 Å, order 0.03", "H–Cl 2.44 Å, order 0.06"], "charge_on_the_first_reactants_atoms_e": 0.1}]}], "rates": {"°C": [100, 200, 300, 400], "log10_rate_constant_cm3_per_molecule_and_s": {"ωB97M-V": [-28.3, -25.8, -24.2, -23.0], "PW6B95-D3(BJ)": [-28.4, -25.9, -24.2, -23.1], "PBE0-D3(BJ)": [-28.2, -25.7, -24.1, -22.9], "r²SCAN-D4": [-28.3, -25.9, -24.2, -23.0], "range": [0.2, 0.2, 0.1, 0.2]}, "ωB97M-V_log10_chance_per_collision": [-18.8, -16.4, -14.8, -13.6], "ωB97M-V_limited_at_300_°C_by": "a saddle", "ωB97M-V_tunnelling_factor_at_the_highest_saddle": [1.0, 1.0, 1.0, 1.0]}, "doubts": ["Some of these results are doubtful; see the notes after them."], "notes_on_the_results": {"doubts": ["The proton passes straight from the first OH. "]}, "run_times": ["search over shapes, conformers and spins, with the learned potential OrbMol-v2, 4 runs (2 to 23 atoms): 10 to 169 s each on 4 vCPUs (AMD EPYC, Intel Xeon).", "ωB97X-D3(BJ) relaxations and vibrations, and single points in four functionals, in PySCF, 2 runs (11 to 14 atoms): 267 to 279 s each on 8 vCPUs (AMD EPYC, Intel Xeon).", "ωB97X-D3(BJ) relaxations and vibrations, and single points in four functionals, in PySCF (23 atoms): 1,354 s on 16 vCPUs (AMD EPYC).", "ωB97X-D3(BJ) relaxations and vibrations, and single points in four functionals, in PySCF (2 atoms): 8 s on 4 vCPUs (AMD EPYC).", "search for a reaction's path, with the learned potential OrbMol-v2, 2 runs (25 atoms): 1,037 to 1,079 s each on 16 vCPUs (AMD EPYC).", "ωB97X-D3(BJ) saddle search and vibrations, and single points in four functionals, in PySCF (25 atoms): 1,834 s on 16 vCPUs (AMD EPYC).", "ωB97X-D3(BJ) relaxation of a complex, its vibrations, and single points in four functionals, in PySCF (25 atoms): 1,948 s on 16 vCPUs (AMD EPYC).", "CCSD(T) in a triple-zeta basis, and MP2 in that and a quadruple-zeta one, in PySCF (14 atoms): 504 s on 16 vCPUs (AMD EPYC).", "CCSD(T) in a triple-zeta basis, and MP2 in that and a quadruple-zeta one, in PySCF (11 atoms): 599 s on 8 vCPUs (AMD EPYC).", "CCSD(T) in a triple-zeta basis, and MP2 in that and a quadruple-zeta one, in PySCF (23 atoms): 4,394 s on 32 vCPUs (AMD EPYC).", "CCSD(T) in a triple-zeta basis, and MP2 in that and a quadruple-zeta one, in PySCF (2 atoms): 4 s on 4 vCPUs (AMD EPYC)."]}